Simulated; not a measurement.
{"formula": "Ag2Mg3(AsO4)3", "space_group": "C2/c", "property": "band gap", "method": {"name": "HSE06, without phonons or spin–orbit coupling", "program": "dft", "known_error": "We have no test on such magnets, and in our tests on 44 magnetic insulators of 3d metals HSE06 missed the measured gap by 0.7 eV on average."}, "notes": ["Coordinates of k are in the reciprocal axes of the conventional cell.", "The remaining notes are on the crystal's structure and ground state.", "r²SCAN can choose the wrong magnetic order, or give one to a crystal that really has none."], "caution": "The crystal's structure or ground state is in some doubt; see the notes after the results.", "values": {"band_gap_eV": 2.12, "gap_type": "indirect, but nearly direct", "valence_top_at": "zone-boundary point k = (0, 1, 0)", "conduction_bottom_at": "zone-boundary point k = (0, 0, 0.5)", "least_direct_gap_eV": 2.14, "least_direct_gap_at": "Γ", "sizes_of_the_largest_moments_within_atomic_spheres_μB": {"Ag": 0.51, "O": 0.12}}, "structure": {"cell": {"a": 12.275, "b": 13.155, "c": 6.673, "beta": 112.75}, "sites": [["Ag", "4a", 0, 0, 0], ["Ag", "4e", 0, 0.4959, 0.25], ["Mg", "4e", 0, 0.7496, 0.25], ["Mg", "8f", 0.2177, 0.1585, 0.6254], ["As", "4e", 0, 0.2778, 0.25], ["As", "8f", 0.2381, 0.1182, 0.1284], ["O", "8f", 0.0389, 0.2089, 0.4795], ["O", "8f", 0.1048, 0.3659, 0.2578], ["O", "8f", 0.1145, 0.3784, 0.8135], ["O", "8f", 0.162, 0.1685, 0.8811], ["O", "8f", 0.1914, 0.0029, 0.628], ["O", "8f", 0.217, 0.1878, 0.3216]], "relaxed_in": "r²SCAN", "starting_structure": "a guess, made by putting other elements into another crystal's structure, and relaxing or resizing it with learned potentials"}, "ground_state": {"method": "r²SCAN", "program": "dft", "energy_above_hull_meV_per_atom": 0, "band_gap_eV": 0.91, "magnetic_order": "antiferromagnetic", "kind_of_order_is_decided_in_this_method": false}, "notes_on_the_results": {"notes": ["The remaining notes are on the crystal's structure and ground state.", "The magnetic order is undecided, since the lowest states are too close to rank with confidence."]}, "run_times": {"this_property": ["HSE06 single point with band energies (40 atoms, 18 k-points, bands at 6 k-points, spin-polarised): 1.9 min on 32 vCPUs (AMD EPYC)."]}}